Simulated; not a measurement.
{"material": "amorphous Al₃₉Si₃₆Sr₂₅ oxide", "family": "silicate, aluminate and oxynitride glasses", "design": {"Al": 39, "Mg": 0, "Sr": 25, "La": 0, "Y": 0, "Sc": 0, "Ta": 0, "Ti": 0, "nitrogen": 0}, "nominal_atomic_percent": {"Al": 15.26, "Si": 14.09, "Sr": 9.79, "O": 60.86}, "method": "One small cell of this glass, which a learned potential quenched from the melt. r²SCAN in the DFT code relaxed the atoms without spin, in a cell whose volume the potential had set, and HSE06 was run on the result. A gap lies between a cell's highest filled and lowest empty levels at Γ, so tail and defect states count. The formation energy is from the elements' crystals and O₂ and N₂ molecules, with no correction. The quench is many orders of magnitude faster than any real melt's, and the glass has no hydrogen or pores, so a deposited film may be denser or lighter. This composition may crystallise or unmix when it is really melted.", "check_against_measurements": "None of these values has been checked against measurements.", "atoms_in_the_cell": {"Al": 12, "O": 48, "Si": 11, "Sr": 8}, "shows_crystalline_order": false, "formation_energy_ev_per_atom": -3.134, "r2scan_gap_ev": 4.063, "hse06_gap_ev": 5.145, "relaxation": {"converged": true, "steps": 7, "energy_change_ev": -0.08, "largest_force_left_ev_per_angstrom": 0.029}, "structure_from_the_learned_potential": {"cubic_cell_side_angstrom": 10.403, "positions_angstrom": {"Al": [[3.873, 8.729, 0.316], [6.901, 4.652, 5.884], [1.478, 0.088, 9.228], [2.429, 2.006, 3.403], [8.157, 10.189, 7.051], [9.62, 0.942, 2.634], [1.234, 4.3, 5.137], [8.11, 6.104, 8.074], [9.502, 5.213, 0.271], [9.099, 6.104, 5.035], [3.845, 9.378, 3.281], [3.539, 1.1, 0.939]], "O": [[7.428, 1.957, 9.737], [0.193, 3.877, 0.639], [5.552, 6.229, 0.964], [7.703, 9.034, 3.565], [2.147, 1.231, 5.019], [8.9, 0.25, 8.614], [4.13, 5.399, 3.837], [6.997, 9.694, 10.152], [7.998, 5.264, 1.208], [4.782, 9.085, 1.771], [0.851, 8.827, 9.291], [8.234, 3.468, 6.039], [2.539, 7.631, 0.662], [7.475, 7.402, 9.119], [0.687, 1.806, 2.266], [10.154, 9.987, 3.536], [1.56, 0.622, 7.522], [1.932, 3.672, 3.692], [7.437, 1.04, 6.031], [2.028, 5.916, 5.352], [0.131, 6.662, 0.464], [3.015, 10.27, 10.168], [5.609, 3.696, 5.21], [6.041, 4.042, 2.54], [9.21, 6.516, 6.763], [1.311, 3.211, 6.57], [9.039, 9.197, 5.906], [3.138, 7.825, 3.918], [4.959, 9.981, 4.477], [4.336, 6.855, 6.194], [5.206, 1.525, 0.621], [3.052, 0.46, 2.548], [4.22, 2.52, 3.513], [7.378, 5.929, 4.764], [2.636, 2.608, 0.884], [5.921, 3.969, 10.267], [5.079, 2.278, 8.385], [6.636, 5.404, 7.429], [4.929, 8.276, 9.346], [9.959, 1.494, 6.006], [1.927, 6.517, 8.734], [0.647, 1.484, 9.98], [6.654, 9.342, 7.521], [9.012, 5.004, 9.051], [9.826, 7.467, 4.131], [8.508, 1.846, 3.721], [10.136, 4.856, 4.509], [8.714, 0.564, 1.143]], "Si": [[8.536, 2.043, 5.337], [5.818, 2.405, 9.777], [8.111, 0.5, 10.038], [3.487, 6.519, 4.891], [1.024, 2.504, 0.809], [6.463, 8.653, 8.975], [1.203, 1.591, 6.257], [6.382, 4.883, 1.159], [4.929, 3.96, 3.746], [1.339, 7.38, 9.961], [9.172, 8.963, 4.269]], "Sr": [[4.498, 5.81, 8.715], [6.242, 8.104, 5.386], [9.623, 2.888, 8.298], [1.376, 6.064, 2.671], [0.886, 7.751, 6.843], [6.287, 0.839, 2.796], [7.236, 7.795, 1.525], [4.744, 1.43, 6.144]]}}, "structure_relaxed_by_dft": {"cubic_cell_side_angstrom": 10.403, "positions_angstrom": {"Al": [[3.885, 8.721, 0.31], [6.918, 4.647, 5.875], [1.473, 0.081, 9.226], [2.468, 2.008, 3.424], [8.164, 10.204, 7.037], [9.622, 0.938, 2.627], [1.228, 4.3, 5.122], [8.102, 6.093, 8.067], [9.488, 5.206, 0.271], [9.098, 6.091, 5.021], [3.833, 9.382, 3.286], [3.543, 1.117, 0.925]], "O": [[7.428, 1.956, 9.733], [0.188, 3.865, 0.594], [5.555, 6.252, 0.993], [7.694, 9.04, 3.587], [2.164, 1.204, 5.027], [8.894, 0.251, 8.609], [4.134, 5.394, 3.855], [6.988, 9.7, 10.149], [7.999, 5.302, 1.229], [4.778, 9.08, 1.778], [0.864, 8.818, 9.274], [8.265, 3.47, 6.026], [2.54, 7.631, 0.629], [7.474, 7.406, 9.097], [0.671, 1.81, 2.252], [10.162, 9.983, 3.534], [1.536, 0.627, 7.525], [1.939, 3.659, 3.695], [7.427, 1.041, 6.012], [2.018, 5.913, 5.346], [0.123, 6.66, 0.456], [3.03, 10.277, 10.152], [5.613, 3.699, 5.226], [6.037, 4.065, 2.552], [9.211, 6.483, 6.758], [1.3, 3.198, 6.548], [9.047, 9.193, 5.912], [3.139, 7.822, 3.926], [4.935, 9.985, 4.493], [4.331, 6.842, 6.19], [5.219, 1.544, 0.65], [3.056, 0.473, 2.536], [4.242, 2.513, 3.546], [7.38, 5.931, 4.767], [2.629, 2.617, 0.872], [5.959, 3.992, 10.288], [5.058, 2.316, 8.432], [6.636, 5.385, 7.423], [4.94, 8.275, 9.335], [9.955, 1.463, 5.993], [1.894, 6.493, 8.721], [0.657, 1.481, 9.973], [6.65, 9.364, 7.518], [8.991, 4.99, 9.054], [9.823, 7.471, 4.14], [8.51, 1.836, 3.72], [10.143, 4.859, 4.478], [8.728, 0.544, 1.127]], "Si": [[8.54, 2.039, 5.332], [5.827, 2.432, 9.806], [8.106, 0.502, 10.033], [3.475, 6.51, 4.895], [1.018, 2.499, 0.808], [6.472, 8.66, 8.967], [1.197, 1.579, 6.245], [6.385, 4.913, 1.183], [4.935, 3.964, 3.761], [1.335, 7.366, 9.948], [9.169, 8.965, 4.27]], "Sr": [[4.486, 5.775, 8.652], [6.233, 8.093, 5.404], [9.667, 2.908, 8.295], [1.326, 6.095, 2.702], [0.872, 7.721, 6.838], [6.269, 0.84, 2.86], [7.24, 7.807, 1.527], [4.768, 1.445, 6.182]]}}, "run_times": ["a learned potential's quench at 7 K/ps in LAMMPS, 4 melts to a run, 4 runs (396 to 401 atoms): 3,255 to 3,828 s each on 4 vCPUs (AMD EPYC).", "a learned potential's quench of 6 small cells in LAMMPS (79 atoms): 223 s on 4 vCPUs (AMD EPYC).", "r²SCAN relaxation, 6 runs (77 to 79 atoms): 26 to 61 s each on 16 vCPUs (AMD EPYC, Intel Xeon).", "r²SCAN single point, 6 runs (77 to 79 atoms): 9 to 26 s each on 16 vCPUs (Intel Xeon).", "HSE06 single point, 6 runs (77 to 79 atoms): 13 to 35 s each on 16 vCPUs (AMD EPYC, Intel Xeon)."]}